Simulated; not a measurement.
{"reaction": "Hf(CH3O)3Cp + cyclo[OSiH2OSiH2OSiH2] → Hf(OSiH2OSiH2OSiH2OCH3)(CH3O)2Cp", "site": "cyclo[OSiH2OSiH2OSiH2] stands for a siloxane ring of three Si. The surface is silica.", "what": "Exchange, which opens the ring. It breaks Hf–O and Si–O, and makes Hf–O and Si–O.", "abbreviations": {"Cp": "cyclopentadienyl, C5H5"}, "about": "In area-selective deposition, unwanted growth often starts at a few sites or flaws of the surface that should stay bare. This is one first reaction at such a site, of a precursor, a fragment of one, an inhibitor, a co-reactant or a by-product. The second reactant is a small molecule that stands for one site of a surface, and its other groups only cap the bonds that would go on into the solid. It's free in the gas, so it lacks the solid's stiffness, crowding and neighbouring sites, and a cap that bends round and binds can set a value or a trend. Each molecule is taken as a monomer, though some dimerise, as many of Al's do. The entropies and rates are those of two free molecules, so they don't give a chance of sticking to a surface. The reaction was listed by rule, so the same pair may react faster in another way, and its molecules may never have been made. A complex may be held by a cap, and needn't be the lowest. Formulas show which atoms were joined at the start, and no multiple bonds.", "method": {"program": "PySCF 2.15.1, in Gaussian basis sets with density fitting. Elements beyond Kr have scalar-relativistic core potentials, and lighter ones no relativity.", "search": "The learned potential OrbMol-v2 searched each molecule's shapes, conformers and spins. It sought the path from random guesses with the bonds half made, and by drawing the free molecules together, and followed each saddle down on both sides. Isomers of one complex are taken to interconvert freely.", "structures": "The lowest few forms of each molecule and the lowest path's saddles were relaxed in ωB97X-D3(BJ), in def2-TZVP with def2-SVP on C and H. So were that path's intermediates, and the reactants' complex and the deepest one where the potential binds them by over 34 kJ/mol, in one whole spin. That functional also gave the harmonic vibrations (by finite differences), the dipoles, the Mayer bond orders and the Hirshfeld charges, whose free atoms are spherical, spin-restricted Hartree–Fock ones.", "energies": "Single points on those structures in def2-TZVPD, with no counterpoise correction. ωB97M-V is the main method, and each molecule has the spin that is lowest in it. Open shells are unrestricted, and so is a singlet saddle, pair's complex or molecule with a partly filled d shell, where ωB97X-D3(BJ) finds that lower. Those states were tested for stability only in that functional, from which the others start. The d⁰ molecules of Cr, Ru and Os were tested too, unless a doubt says otherwise, but are taken as open shells only where all four functionals prefer that by 8 kJ/mol or more, since exact exchange favours it. Other singlet molecules are restricted and untested. r²SCAN has no exact exchange, and usually puts barriers too low. Spin–orbit coupling is left out, but for the levels of free O, OH and halogen atoms, which are from separate first-order PBE0 runs in our DFT code.", "thermal_terms": "Ideal gases at 1 bar, of rigid rotors with unscaled harmonic vibrations, each in one conformer. The entropy of modes under about 100 cm⁻¹ is damped by Grimme's formula. All the methods share these terms.", "rates": "Transition-state theory from the free reactants over each saddle, with Eckart's tunnelling. That is in series with their meeting, as hard spheres 5 Å across, and with the products' parting, by detailed balance with such a meeting (or for a single product, with its falling apart at kT/h). They're forward rates, in the limit of high pressure, with any complex in a steady state. An error of 10 kJ/mol changes one eightfold at 300 °C. The shared entropies' error can be tenfold too, and isn't in the spread."}, "known_errors": ["Against measurements on small molecules, ωB97M-V missed three of our five marks. Its reaction enthalpies are off by 7 kJ/mol on average (8%) in 27 cases with no transition metal, which passed, and by 20 (24%) in 14 with one, which missed. Its 16 rates of abstraction are off threefold on average, which passed. Its 12 other rates are off twentyfold, and their changes between like cases by 106%, which missed. The worst are its only two of transition metals: Ti(NMe2)4 with NH3 is ten million times too slow, for no known reason, and Fe(CO)4 with H2, which changes spin, 20,000 times too fast. Its 20 activation energies are off by 7 kJ/mol (42%), which missed. In that order CCSD(T), which lacks that Ti case, is off by 6%, 16%, elevenfold, eightfold and 21%. Four more cases have no calculated rate. Nearly all the rates are of silanes and germanes, and none is of Mo, W, Ru, Rh or Ir, nor of an exchange between centres, a silylation, an addition to an oxo or a transfer of O.", "In 47 random cases with a rate, most of them small, a separate search from other random starts gave one over ten times higher in 1 (2%), by 300,000 times, and over ten times lower in 2.", "DFT refines only the potential's lowest saddle for a stage, unless that fails. ", "No site's model was checked against a measurement on a surface. So a small difference between two sites may be chance."], "molecules": {"Hf(CH3O)3Cp": {"spin": "singlet", "reacting_bonds": ["Hf–O 1.94 Å, order 1.02"], "charges_e": ["Hf +0.73"], "dipole_D": 1.52, "symmetry_number": 1}, "cyclo[OSiH2OSiH2OSiH2]": {"spin": "singlet", "reacting_bonds": ["Si–O 1.64 Å, order 1.11"], "charges_e": ["Si +0.51"], "dipole_D": 0.0, "symmetry_number": 6}, "Hf(OSiH2OSiH2OSiH2OCH3)(CH3O)2Cp": {"spin": "singlet", "reacting_bonds": ["Hf–O 2.03 Å, order 0.69", "Si–O 1.68 Å, order 0.95"], "charges_e": ["Hf +0.70", "Si +0.47"], "dipole_D": 3.24, "symmetry_number": 1}}, "the_parted_bond_in_the_product": "Hf–O 2.41 Å, order 0.20", "reaction_enthalpy_at_298_K_kJ_mol": {"ωB97M-V": -63.4, "PW6B95-D3(BJ)": -56.8, "PBE0-D3(BJ)": -52.2, "r²SCAN-D4": -54.6, "range": "11.2 kJ/mol, 20% of their mean size", "signs": "agree"}, "of_which_zero_point_kJ_mol": 8.5, "reaction_entropy_at_298_K_J_mol_K": -194.0, "ωB97M-V_reaction_free_energy_at_1_bar_kJ_mol": {"100 °C": 8.9, "200 °C": 27.9, "300 °C": 46.6, "400 °C": 65.0}, "paths": [{"whole_spin": "singlet", "tries": 242, "path": "The lowest found. A lower one may exist.", "stages": [{"saddle_between": "the reactants' complex and the product, by descents on the potential, whose saddle is like this one", "imaginary_mode_cm-1": "117i", "enthalpy_over_the_free_reactants_at_298_K_kJ_mol": {"ωB97M-V": -41.9, "PW6B95-D3(BJ)": -41.5, "PBE0-D3(BJ)": -35.2, "r²SCAN-D4": -34.2, "range": "7.7 kJ/mol, 20% of their mean size", "signs": "agree"}, "of_which_zero_point_kJ_mol": 9.6, "entropy_at_298_K_J_mol_K": -220.4, "parting": ["Hf–O 2.17 Å, order 0.44", "Si–O 1.82 Å, order 0.70"], "forming": ["Hf–O 2.21 Å, order 0.37", "Si–O 1.82 Å, order 0.68"], "charge_on_the_first_reactants_atoms_e": 0.2, "structure_Å": "Hf 0.00 0.00 0.00; C 1.17 0.68 2.92; H 0.37 1.37 3.23; H 1.96 1.24 2.40; H 1.59 0.19 3.81; O 0.65 -0.31 2.05; C 1.87 2.65 -0.26; H 2.44 3.01 0.62; H 2.55 2.68 -1.13; H 1.05 3.37 -0.44; O 1.38 1.37 -0.05; C 0.56 -1.55 -2.86; H -0.40 -1.44 -3.41; H 0.76 -2.63 -2.75; H 1.36 -1.11 -3.48; O 0.49 -0.93 -1.62; C -1.58 1.69 -0.89; H -1.19 2.37 -1.66; C -2.20 0.44 -1.12; H -2.36 -0.03 -2.10; C -2.52 -0.12 0.13; H -3.01 -1.08 0.31; C -2.12 0.79 1.14; H -2.21 0.63 2.22; C -1.54 1.91 0.51; H -1.11 2.78 1.01; O -0.08 -4.60 0.20; Si 0.82 -4.86 1.57; H 2.25 -4.86 1.18; H 0.44 -6.16 2.16; O 0.47 -3.65 2.58; Si 0.20 -1.98 2.62; H 1.21 -1.79 3.71; H -1.15 -1.77 3.20; O -0.27 -2.02 0.86; Si -1.06 -3.30 0.16; H -1.39 -2.95 -1.23; H -2.29 -3.55 0.94"}], "lowest_complexes_found": [{"what": "the reactants' complex", "enthalpy_over_the_free_reactants_at_298_K_kJ_mol": {"ωB97M-V": -63.5, "PW6B95-D3(BJ)": -61.3, "PBE0-D3(BJ)": -56.2, "r²SCAN-D4": -53.3, "range": "10.2 kJ/mol, 17% of their mean size", "signs": "agree"}, "entropy_at_298_K_J_mol_K": -205.3, "parting": ["Hf–O 2.04 Å, order 0.69", "Si–O 1.71 Å, order 0.86"], "forming": ["Hf–O 2.23 Å, order 0.35", "Si–O 2.11 Å, order 0.33"], "other_bonds_between_the_two": ["O–Si 2.12 Å, order 0.32"], "charge_on_the_first_reactants_atoms_e": 0.26}]}], "rates": {"°C": [100, 200, 300, 400], "log10_rate_constant_cm3_per_molecule_and_s": {"ωB97M-V": [-12.0, -13.0, -13.6, -13.9], "PW6B95-D3(BJ)": [-12.1, -13.0, -13.6, -14.0], "PBE0-D3(BJ)": [-12.9, -13.7, -14.2, -14.4], "r²SCAN-D4": [-13.1, -13.8, -14.3, -14.5], "range": [1.1, 0.8, 0.7, 0.6]}, "ωB97M-V_log10_chance_per_collision": [-2.3, -3.4, -4.0, -4.4], "ωB97M-V_limited_at_300_°C_by": "a saddle", "ωB97M-V_tunnelling_factor_at_the_highest_saddle": [1.0, 1.0, 1.0, 1.0]}, "doubts": ["Some of these results are doubtful; see the notes after them."], "notes_on_the_results": {"doubts": ["In the product the new group has bent back and binds the metal again (Hf–O 2.41 Å, order 0.20), which lowers its enthalpy and entropy. A surface may not allow that, unless it's by a neighbouring group of the site itself.", "In ωB97X-D3(BJ) Hf(OSiH2OSiH2OSiH2OCH3)(CH3O)2Cp has a singlet form at least 26 kJ/mol lower, in which a new O–Si bond has formed, so it may not last.", "Its highest saddle lies below the free reactants in electronic energy, where transition-state theory overstates the rate. No barrier was sought on the way into the complex before it.", "In the product the parted bond is only 0.47 Å longer than it was, so some of it remains, as a bridge or as in a σ complex."]}, "run_times": ["search over shapes, conformers and spins, with the learned potential OrbMol-v2, 2 runs (26 to 38 atoms): 138 to 519 s each on 16 vCPUs (AMD EPYC).", "ωB97X-D3(BJ) relaxations and vibrations, and single points in four functionals, in PySCF (26 atoms): 2,390 s on 16 vCPUs (AMD EPYC).", "search over shapes, conformers and spins, with the learned potential OrbMol-v2 (12 atoms): 23 s on 4 vCPUs (Intel Xeon).", "ωB97X-D3(BJ) relaxations and vibrations, and single points in four functionals, in PySCF (12 atoms): 376 s on 8 vCPUs (AMD EPYC).", "ωB97X-D3(BJ) relaxations and vibrations, and single points in four functionals, in PySCF, 2 runs (38 atoms): 4,371 to 10,466 s each on 32 vCPUs (AMD EPYC).", "search for a reaction's path, with the learned potential OrbMol-v2, 2 runs (38 atoms): 1,523 to 2,991 s each on 16 vCPUs (AMD EPYC, Intel Xeon).", "ωB97X-D3(BJ) saddle search and vibrations, and single points in four functionals, in PySCF (38 atoms): 7,759 s on 32 vCPUs (AMD EPYC).", "ωB97X-D3(BJ) relaxation of a complex, its vibrations, and single points in four functionals, in PySCF (38 atoms): 12,494 s on 32 vCPUs (AMD EPYC).", "search for forms with the ligands in other places, with the learned potential OrbMol-v2 (38 atoms): 192 s on 4 vCPUs (AMD EPYC)."]}